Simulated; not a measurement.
{"property": "migration barrier, by several methods", "host": "GeO2", "host_structure": "rutile", "defect": "vacancy of Ge", "charge": -4, "unpaired_electrons": 0, "definition": "One hop of an atom of Ge into the fully charged vacancy, over the shortest distance between two sites of that element (in r²SCAN's perfect crystal, 2.87 Å), counted from the lower of its two ends. It had one elastic band, and no other path or form was sought, so it needn't be the barrier to long-range diffusion. That charge needn't be the stable one. This hop runs at 0° to the c axis, which lies along z.", "in_every_method": "The structures are r²SCAN's, in fixed supercells on the host's r²SCAN lattice, and the other methods' values are at those. A method shares the doubts of those that it builds on. There is no zero-point, thermal or spin–orbit term, and the two functionals have no added dispersion term. The supercells have no spin polarisation. A charged cell has a uniform background, and no correction, which would nearly cancel in a barrier.", "check_against_measurements": "The measured barriers were in cubic halides, LiH, MgO and SrTiO₃, and all but one were under 1 eV, so they say little of other oxides, nitrides or higher charges, whose errors may be several times as large.", "methods": [{"method": "r²SCAN", "program": "dft", "how": "Plane-wave PAW DFT at 520 eV, in 288 sites. The structures were relaxed with one mean-value k-point, and the value is from single points with 2×2×2 k-points.", "known_error": "It missed 18 measured barriers of vacancies in simple salts and oxides by 0.10 eV on average (at worst 0.34 too low).", "barrier_eV": 2.08, "energies_of_the_band's_images_as_relaxed_eV": [0.0, 0.84, 2.08, 1.95, 1.92, 0.64, 0.0]}, {"method": "HSE06", "program": "dft", "how": "r²SCAN's value, plus the change from r²SCAN to HSE06 in self-consistent single points, in 96 sites at 520 eV with 2×2×2 k-points.", "known_error": "It missed 18 measured barriers of vacancies in simple salts and oxides by 0.12 eV on average (at worst 0.38 too low).", "barrier_eV": 2.06}, {"method": "RPA+ on r²SCAN's orbitals", "program": "dft", "how": "r²SCAN's value, plus the change from r²SCAN to exact exchange with random-phase correlation and a local short-range correction, evaluated once on r²SCAN's orbitals. That is for the whole cell of 96 sites at 500 eV, without the cores' correlation, at the one k-point (½, ½, 0).", "known_error": "It missed 18 measured barriers of vacancies in simple salts and oxides by 0.09 eV on average (at worst 0.33 too low). Another k-point moved its change by up to 0.24 eV in a test with a small gap, and by 0.03 or less in four others.", "barrier_eV": 2.06, "each_run_with_its_scf": ["25.4 minutes on 32 vCPUs, with 26 GiB", "28.1 minutes on 32 vCPUs, with 26 GiB"]}, {"method": "RPA+ on HSE06's orbitals", "program": "dft", "how": "HSE06's value, plus the change from HSE06 to exact exchange with random-phase correlation and a local short-range correction, evaluated once on HSE06's orbitals. That is for the whole cell of 96 sites at 500 eV, without the cores' correlation, at the one k-point (½, ½, 0).", "known_error": "It missed 18 measured barriers of vacancies in simple salts and oxides by 0.09 eV on average (at worst 0.34 too low). Other k-points moved its change by up to 0.05 eV in five hops in Si and Ge.", "barrier_eV": 2.06, "each_run_with_its_scf": ["35.9 minutes on 32 vCPUs, with 38 GiB", "34.9 minutes on 32 vCPUs, with 38 GiB"]}, {"method": "CCSD(T) embedded in RPA+", "program": "dft", "how": "The value in RPA+ on HSE06's orbitals, plus the change when coupled cluster with singles, doubles and perturbative triples replaces it for 58 electrons on and around 1 Ge and 6 O, in the same cell and at the same k-point. It keeps about 8 to 11 virtual natural orbitals for each occupied one, with an MP2 correction for more. The rest of the crystal stays in RPA+.", "known_error": "It missed 18 measured barriers of vacancies in simple salts and oxides by 0.09 eV on average (at worst 0.34 too low). A larger region or more virtual orbitals moved it by up to 0.03 eV in five simple closed-shell hops.", "barrier_eV": 2.04, "each_run_with_its_scf_and_rpa": ["75.6 minutes on 32 vCPUs, with 38 GiB", "75.3 minutes on 32 vCPUs, with 38 GiB"]}], "warnings_in_those_runs": {"correlation_precision": "With these settings, the correlated method runs partly below double precision."}, "structures": {"about": "r²SCAN's places in the smaller cell, in Å, of the atoms near the change, at the minimum and then at the saddle, where like atoms are paired by nearness. A star marks CCSD(T)'s region.", "unit_cell_ang": [[0.0, 0.0, 2.87], [4.41, 0.0, 0.0], [0.0, 4.41, 0.0]], "supercell_ang": [[0.0, 8.821, 5.74], [8.821, 0.0, -5.74], [0.0, 8.821, -5.74]], "atoms": ["Ge* 0.00 0.00 0.00 → -0.35 -0.35 0.91", "O* 0.91 -0.91 1.20 → 1.16 -0.86 1.36", "O* -0.91 0.91 1.20 → -0.85 1.16 1.36", "O* -1.36 -1.36 -0.15 → -1.40 -1.40 -0.06", "O* 1.36 1.36 -0.15 → 1.38 1.38 -0.13", "O* -0.85 0.85 -1.59 → -0.91 0.87 -1.62", "O* 0.85 -0.85 -1.59 → 0.87 -0.91 -1.62", "O -1.40 -1.40 2.72 → -1.38 -1.38 2.52", "Ge -2.18 -2.18 1.33 → -2.33 -2.33 1.30", "Ge 0.00 0.00 -3.02 → 0.01 0.01 -2.92", "O 1.40 1.40 2.72 → 1.40 1.40 2.74", "Ge -2.14 2.14 1.28 → -2.24 2.27 1.28", "Ge 2.14 -2.14 1.28 → 2.27 -2.24 1.28", "O -3.56 -0.84 1.28 → -3.58 -0.86 1.27", "O -0.84 -3.56 1.28 → -0.86 -3.58 1.27"]}, "run_times": ["r²SCAN relaxation of the crystal, in the DFT code (6 atoms): 12 s on 16 vCPUs (AMD EPYC).", "r²SCAN relaxation, in the DFT code, 4 runs (95 to 287 atoms): 18 to 117 s each on 16 vCPUs (AMD EPYC).", "r²SCAN elastic band, in the DFT code, 2 runs (95 to 287 atoms): 51 to 384 s each on 32 vCPUs (AMD EPYC).", "r²SCAN single point, in the DFT code, 4 runs (95 to 287 atoms): 21 to 261 s each on 16 vCPUs (AMD EPYC).", "HSE06 single point, in the DFT code, 2 runs (95 atoms): 109 to 212 s each on 16 vCPUs (AMD EPYC).", "RPA+ single point on r²SCAN's orbitals, in the DFT code, 2 runs (95 atoms): 1,523 to 1,685 s each on 32 vCPUs (AMD EPYC).", "RPA+ single point on HSE06's orbitals, in the DFT code, 2 runs (95 atoms): 2,097 to 2,153 s each on 32 vCPUs (AMD EPYC).", "CCSD(T) within RPA+ single point on HSE06's orbitals, in the DFT code, 2 runs (95 atoms): 4,523 to 4,537 s each on 32 vCPUs (AMD EPYC)."]}